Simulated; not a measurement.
{"material": "amorphous As₄₉Ga₉Se₃₁.₉Te₁₀.₁", "family": "chalcogenide glasses", "design": {"Ge": 0, "As": 49, "Sb": 0, "Si": 0, "Ga": 9, "chalcogens": {"Se": 76, "Te": 24}}, "nominal_atomic_percent": {"As": 49, "Ga": 9, "Se": 31.92, "Te": 10.08}, "method": "One small cell of this glass, which a learned potential quenched from the melt. r²SCAN-D3 in the DFT code relaxed the atoms without spin, in a cell whose volume the potential had set, and HSE06 was run on the result. A gap lies between a cell's highest filled and lowest empty levels at Γ. The gap without tail states leaves about four orbitals per hundred atoms out of each band. The formation energy is from the elements' crystals, with no correction. The quench is many orders of magnitude faster than any real melt's, and the glass has no hydrogen or pores, so a deposited film may be denser or lighter. This composition may crystallise or unmix when it is really melted. In tests r²SCAN-D3 lowered the potential's resting cells by 20 to 75 meV/atom, so the potential's structures are approximate.", "check_against_measurements": "None of these values has been checked against measurements.", "atoms_in_the_cell": {"As": 39, "Ga": 7, "Se": 26, "Te": 8}, "shows_crystalline_order": false, "formation_energy_ev_per_atom": -0.053, "r2scan_gap_ev": 0.675, "r2scan_gap_without_tail_states_ev": 1.302, "hse06_gap_ev": 1.017, "hse06_gap_without_tail_states_ev": 1.709, "relaxation": {"converged": true, "steps": 25, "energy_change_ev": -2.264, "largest_force_left_ev_per_angstrom": 0.042}, "structure_from_the_learned_potential": {"cubic_cell_side_angstrom": 13.231, "positions_angstrom": {"As": [[6.364, 1.72, 6.109], [11.112, 13.028, 4.815], [8.947, 7.012, 7.391], [7.115, 8.802, 2.643], [0.995, 12.035, 0.015], [12.95, 8.236, 11.014], [9.685, 11.07, 5.449], [1.978, 9.272, 11.149], [1.673, 9.639, 0.367], [8.483, 2.939, 12.99], [8.236, 10.968, 2.144], [12.473, 1.699, 11.934], [7.723, 3.65, 10.72], [0.846, 11.617, 10.766], [13.104, 2.872, 5.373], [11.486, 10.436, 8.187], [2.427, 5.079, 6.715], [6.153, 3.043, 0.66], [3.619, 7.209, 11.925], [5.907, 0.655, 13.205], [6.531, 9.234, 10.417], [1.623, 9.287, 7.72], [8.23, 3.743, 5.917], [12.587, 8.251, 7.703], [11.894, 10.483, 10.661], [9.95, 6.745, 9.74], [1.777, 8.547, 5.308], [7.003, 5.374, 7.385], [4.449, 6.424, 9.694], [11.292, 1.112, 0.785], [6.351, 11.68, 7.721], [13.006, 2.498, 1.974], [10.27, 10.068, 3.244], [12.676, 8.613, 0.218], [8.696, 6.385, 0.064], [7.667, 12.011, 4.328], [2.642, 2.572, 7.071], [5.385, 3.659, 11.614], [7.858, 6.11, 10.955]], "Ga": [[11.959, 4.148, 11.735], [3.013, 4.674, 2.144], [0.004, 6.229, 0.641], [4.166, 11.522, 4.731], [12.7, 0.747, 8.429], [5.626, 5.142, 3.861], [3.315, 1.516, 2.781]], "Se": [[4.965, 8.555, 8.709], [11.53, 3.447, 3.649], [4.957, 1.35, 11.092], [4.929, 13.021, 3.001], [9.158, 7.981, 3.65], [8.232, 0.572, 12.547], [6.058, 11.597, 10.143], [10.913, 5.174, 0.473], [0.038, 4.995, 6.546], [3.81, 3.454, 4.234], [11.308, 1.728, 6.643], [5.289, 8.828, 12.484], [2.01, 10.593, 4.085], [2.189, 6.093, 8.898], [7.728, 0.479, 7.646], [0.915, 5.142, 11.965], [11.93, 11.992, 0.775], [5.573, 6.508, 5.853], [2.94, 2.733, 0.728], [4.873, 6.13, 1.826], [10.187, 5.401, 6.172], [1.058, 5.872, 2.731], [4.167, 12.449, 6.993], [7.819, 4.267, 3.635], [12.588, 8.419, 5.28], [10.969, 4.604, 9.595]], "Te": [[0.358, 11.717, 7.226], [10.837, 0.616, 10.265], [5.054, 2.909, 8.024], [0.941, 0.574, 3.411], [9.124, 0.919, 3.588], [6.0, 9.563, 4.938], [1.454, 2.143, 9.361], [9.329, 8.833, 12.907]]}}, "structure_relaxed_by_dft": {"cubic_cell_side_angstrom": 13.231, "positions_angstrom": {"As": [[6.167, 1.772, 6.17], [11.298, 13.18, 4.686], [9.163, 6.643, 7.165], [7.651, 8.742, 2.535], [1.205, 11.837, 0.254], [11.856, 8.331, 11.775], [9.912, 11.283, 5.465], [1.46, 8.846, 11.587], [1.542, 9.399, 0.797], [8.362, 2.71, 12.797], [8.878, 10.86, 2.013], [12.541, 1.842, 11.812], [7.513, 3.451, 10.553], [1.054, 11.243, 11.022], [13.162, 3.019, 5.274], [11.295, 10.348, 8.613], [2.154, 5.178, 6.698], [6.001, 2.62, 0.483], [3.64, 7.598, 11.752], [5.915, 0.245, 12.909], [6.645, 9.162, 9.929], [1.491, 9.559, 8.194], [7.606, 3.984, 5.696], [12.581, 8.271, 8.098], [11.847, 10.751, 11.027], [9.692, 6.544, 9.662], [1.914, 8.678, 5.837], [6.649, 5.873, 7.033], [4.277, 6.736, 9.491], [11.501, 1.081, 0.658], [6.885, 11.886, 7.515], [0.018, 2.369, 1.905], [10.792, 9.972, 3.431], [12.412, 8.687, 0.94], [8.56, 6.343, 13.206], [8.044, 12.021, 4.078], [2.559, 2.722, 7.128], [5.169, 3.34, 11.463], [7.66, 5.866, 10.927]], "Ga": [[11.945, 4.291, 11.781], [2.783, 4.595, 1.977], [13.005, 6.319, 0.956], [4.392, 11.531, 4.681], [12.972, 0.709, 8.608], [5.436, 5.249, 3.441], [3.416, 1.497, 2.75]], "Se": [[4.769, 8.87, 8.434], [11.409, 3.298, 3.483], [5.045, 1.019, 10.787], [5.01, 12.974, 2.875], [9.538, 7.899, 3.738], [8.34, 0.316, 12.685], [6.806, 11.588, 9.895], [10.698, 5.184, 0.502], [12.968, 4.892, 6.773], [3.795, 3.529, 4.118], [11.659, 1.57, 6.581], [5.485, 9.076, 12.092], [2.162, 10.625, 4.44], [1.984, 6.252, 8.898], [7.915, 0.858, 7.554], [0.829, 5.364, 12.264], [12.1, 12.003, 0.847], [5.339, 6.861, 5.298], [2.767, 2.54, 0.659], [4.597, 6.056, 1.409], [9.784, 4.425, 6.556], [0.856, 5.61, 2.975], [4.603, 12.543, 6.931], [7.721, 4.555, 3.419], [12.732, 8.393, 5.648], [10.824, 4.451, 9.678]], "Te": [[13.219, 11.608, 7.291], [10.884, 0.723, 10.122], [4.971, 3.217, 7.982], [1.077, 0.528, 3.452], [9.406, 1.492, 3.76], [6.548, 9.868, 4.787], [1.581, 2.263, 9.498], [9.198, 8.787, 12.512]]}}, "run_times": ["a learned potential's quench at 0.5 K/ps in LAMMPS, 4 melts to a run, 4 runs (400 atoms): 6,411 to 8,800 s each on 4 vCPUs (AMD EPYC).", "a learned potential's quench of 6 small cells in LAMMPS (79 atoms): 383 s on 4 vCPUs (AMD EPYC).", "r²SCAN-D3 relaxation, 6 runs (79 to 82 atoms): 148 to 350 s each on 16 vCPUs (AMD EPYC, Intel Xeon).", "r²SCAN-D3 single point, 6 runs (79 to 82 atoms): 12 to 20 s each on 16 vCPUs (AMD EPYC, Intel Xeon).", "HSE06 single point, 6 runs (79 to 82 atoms): 52 to 94 s each on 16 vCPUs (AMD EPYC, Intel Xeon)."]}